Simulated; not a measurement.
{"formula": "GeB2S4", "space_group": "Cccm", "property": "effective masses", "method": {"name": "r²SCAN without spin–orbit coupling or phonons, as the bare bands' conductivity masses, averaged over each edge's carriers at 300 K", "program": "The DFT code and BoltzTraP2 26.3.1", "known_error": "In our tests against HSE06 with spin–orbit coupling, r²SCAN's mean masses were 8% off for the electrons of 12 semiconductors and 13% off for the holes of nine, which were mostly too light."}, "notes": ["A carrier's mass is the harmonic mean over directions.", "The distance to the next band is the least at one k-point, among the states within 0.1 eV of the edge.", "Coordinates of k are in the reciprocal axes of the conventional cell.", "The remaining notes are on the crystal's structure and ground state.", "The gap in r²SCAN is typically 20 to 30% too narrow, by our tests."], "values": {"electron_mass_mₑ": 0.89, "electron_masses_by_direction_mₑ": {"along c": 0.7, "along b": 0.92, "along a": 1.2}, "electron_density_of_states_mass_mₑ": 1.4, "effective_density_of_conduction_states_at_300_K_per_cm3": 4e+19, "conduction_bottom_at": "near k = (0.19, 1, 0)", "distance_to_the_next_conduction_band_eV": 0.06, "hole_mass_mₑ": 0.59, "hole_masses_by_direction_mₑ": {"along a": 0.38, "along c": 0.44, "along b": 4.0}, "hole_density_of_states_mass_mₑ": 1.6, "effective_density_of_valence_states_at_300_K_per_cm3": 5.3e+19, "valence_top_at": "near k = (0.4, 0.04, 0)", "distance_to_the_next_valence_band_eV": 0.61}, "structure": {"cell": {"a": 5.146, "b": 9.616, "c": 9.637}, "sites": [["Ge", "4a", 0, 0, 0.25], ["B", "8l", 0.0006, 0.2561, 0], ["S", "8k", 0.25, 0.25, 0.1492], ["S", "8l", 0.2399, 0.8988, 0]], "relaxed_in": "r²SCAN", "starting_structure": "a guess, made by putting other elements into a structure that a learned potential had relaxed, and scaling its cell"}, "ground_state": {"method": "r²SCAN", "program": "dft", "energy_above_hull_meV_per_atom": 125, "magnetic_order": "none"}, "run_times": {"this_property": ["r²SCAN single point with band energies, 3 runs (14 atoms, 48 k-points): from 9 s (bands at 2 k-points) to 18 s (bands at 55 k-points) on 4 vCPUs (AMD EPYC), summing to 37 s.", "r²SCAN single point with band energies, 4 runs (14 atoms, 48 k-points): from 13 s to 16 s (both of those: bands at 320 k-points) on 16 vCPUs (AMD EPYC), summing to 57 s.", "BoltzTraP2, band interpolation and Boltzmann transport (14 atoms, 5 bands, 551 irreducible k-points): 22 s on 4 vCPUs (Intel Xeon).", "Together these used 19 vCPU-minutes."]}}